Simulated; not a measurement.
{"formula": "Y2Pd4GaSn3", "space_group": "P-4m2", "property": "orbital make-up of the electronic states", "method": {"name": "r²SCAN, with Löwdin's projections of the states", "program": "our DFT code", "known_error": "In our tests on 61 crystals, our DFT code and VASP agreed within 0.05 eV on a centre and 1 point on a share nine times in ten, but another choice of orbitals often changes a share by 10 to 60% of itself, and typically moves a centre by 0.1 eV, or by 0.3 for an early metal's d and 0.7 for a metal's p."}, "notes": ["Our DFT code projects the states on free atoms' orbitals, made orthogonal by Löwdin's method, and our own script averages over energy, so counts and shares are approximate.", "A shell's centre is the mean energy of the middle 80% of its filled states, over all its element's atoms, and its marks are the means around their 10% and 90% points. Its count includes its share of the bonds, so a formally empty shell has one too.", "Energies are from the Fermi level, and states are counted down to −12 eV, or −17 for Y 4d, Ga 4s, Ga 4p, Sn 5s and Sn 5p. A shell may have gaps between its marks, so its centre is a mean and needn't be a level. Weight in a distant band can pull a mark far out, and the centre too.", "Densities of states are of both spins, and are converged to about 5%, except beside narrow peaks and in dips. Those at the Fermi level are averaged over about 0.1 eV, so beside a steep edge they take in its tail.", "The rest of the states lies in shells that aren't named, such as most elements' outer s, or in no orbital, as between the atoms. Most metals' empty p shells aren't projected on, so their neighbours' counts and shares take in part of that weight.", "The d shell of Y is wide enough to take in part of the neighbours' states, so its weight in the filled states and at the Fermi level can be too high.", "These states are calculated without spin–orbit coupling, which would split Sn 5p."], "values": {"filled_shells": {"Y 4d": {"electrons_per_atom": 1.9, "centre_eV": -2.11, "lower_mark_eV": -6.6, "upper_mark_eV": -0.3}, "Pd 4d": {"electrons_per_atom": 9.3, "centre_eV": -3.51, "lower_mark_eV": -4.9, "upper_mark_eV": -2.0}, "Ga 4s": {"electrons_per_atom": 1.2, "centre_eV": -6.67, "lower_mark_eV": -9.5, "upper_mark_eV": -1.9}, "Ga 4p": {"electrons_per_atom": 2.3, "centre_eV": -3.12, "lower_mark_eV": -7.6, "upper_mark_eV": -0.5}, "Sn 5s": {"electrons_per_atom": 1.3, "centre_eV": -8.0, "lower_mark_eV": -9.4, "upper_mark_eV": -2.9}, "Sn 5p": {"electrons_per_atom": 2.8, "centre_eV": -3.1, "lower_mark_eV": -5.5, "upper_mark_eV": -0.5}}, "states_at_the_fermi_level_per_eV_per_atom": 0.46, "mean_states_per_eV_per_atom_in_ranges_from_the_fermi_level": {"−1.5 to 0 eV": 0.53, "−0.3 to 0 eV": 0.48, "0 to 0.3 eV": 0.47, "0 to 1.5 eV": 0.4}, "shares_at_the_fermi_level_percent": {"Y 4d": 34, "Sn 5p": 28, "Pd 4d": 22, "Ga 4p": 7, "Sn 5s": 2, "Ga 4s": 1, "the rest": 6}, "states_at_the_fermi_level_per_eV_per_atom_of_its_element": {"Y 4d": 0.77, "Pd 4d": 0.25, "Ga 4s": 0.035, "Ga 4p": 0.34, "Sn 5s": 0.028, "Sn 5p": 0.43}}, "structure": {"cell": {"a": 4.364, "c": 10.905}, "sites": [["Y", "2g", 0, 0.5, 0.2556], ["Pd", "1a", 0, 0, 0], ["Pd", "1b", 0.5, 0.5, 0], ["Pd", "2g", 0, 0.5, 0.6294], ["Ga", "1c", 0.5, 0.5, 0.5], ["Sn", "1d", 0, 0, 0.5], ["Sn", "2g", 0, 0.5, 0.8645]], "relaxed_in": "r²SCAN", "starting_structure": "a guess, made by putting other elements into a known structure and scaling its cell"}, "ground_state": {"method": "r²SCAN", "program": "our DFT code", "energy_above_hull_meV_per_atom": 63, "magnetic_order": "none"}, "notes_on_the_results": {"notes": ["Within 1.5 eV of the Fermi level the density of states, per eV and atom and averaged over about 0.1 eV, is highest (0.64) at −0.65 eV. Within 1.5 eV of the Fermi level it is lowest (0.29) at the upper end of that range."]}, "run_times": {"this_property": ["Our DFT code, r²SCAN single point with density of states (10 atoms, 256 k-points, 1,350-point k-mesh for the density of states): 39 s on 16 vCPUs (Intel Xeon)."]}}